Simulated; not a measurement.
{"material": "I4/mcm Fe₂B(101) on P-3m1 CaCd₂P₂(10-11)", "family": "metals on semiconductors and insulators", "design": {"substrate": "CaCd2P2", "film": "Fe2B", "fit": 1}, "method": "One abrupt interface between two stoichiometric slabs in vacuum, at 0 K, with the film strained to the substrate. Indices are on the axes of each space group's standard setting. Each crystal was relaxed beforehand in r²SCAN+rVV10 in VASP. The learned potential PET-MAD ranked its faces and endings, and with D3 chose the arrangement, and but for magnetic metals and some other magnets set the film's thinning and inner displacements and each slab's far face, which DFT holds as they are. r²SCAN+rVV10 in our DFT code (PAW, 480 eV, dipole correction) relaxed up to 6 Å on each side of the interface, and the same atoms of each slab alone, for up to three pairs of endings. The values are those of the pair with the highest work of separation less the cost of its two cuts, which is the potential's less what the bare slabs gain in DFT. Band edges are those of the unstrained bulk crystals in HSE06, plus any spin–orbit shift from r²SCAN in VASP, lined up by the atoms' potentials in each slab's middle, and followed to the interface along any field there.", "check_against_measurements": {"summary": "The barriers were compared with published measurements on 249 pairs, whatever face was measured and with a pair's two barriers related by its measured gap, and were 0.45 eV off for electrons and 0.53 for holes (root mean square), with the largest misses on wide gaps. Their differences between two substrates under one metal beat predicting none, though for electrons only narrowly without the gaps of over 5 eV, but those between two metals on one substrate didn't: they were 0.44 eV off against 0.38, though 70% of those measured at 0.2 eV or more had the right sign. The works were compared with those of 62 pairs, mostly from liquid drops on ceramics or glass and then raised by 28% (the median by which the solid metals' calculated surface energies exceed their liquids' measured surface tensions), and were 0.76 J/m² too high on average, most of all on nitrides, SiC and diamond, and their differences were worse than predicting none (1.04 against 0.54 J/m²). The dipole is unchecked. Where two metals' barriers were calculated to differ by 0.65 eV or more, the measured difference was typically a third of that, so a ranking of metals is the calculation's, and may not hold in real contacts. The 25 electron barriers that were calculated at 0.6 eV or less, with 1.5 eV or more for holes, were 0.5 eV too low on average. About a fifth of the library was added after this comparison: most of its magnets, ordered alloys and semimetals, every crystal of over 24 atoms, and those with Pr, Nd or a noble gas. Eleven electron barriers with those metals, seven of them Cr's, were then 0.77 eV off, or 0.43 without Cr on BN, which was 2.2 eV too low. Three more were stopped unfinished.", "properties": {"electron barrier": {"bar": "missed, with an error in a change of substrate of 0.63 eV, against a bar of 0.40 and 1.31 for predicting no change", "least_change_taken_as_resolved": "0.65 eV"}, "hole barrier": {"bar": "missed, with an error in a change of substrate of 0.80 eV, against a bar of 0.40 and 1.71 for predicting no change", "least_change_taken_as_resolved": "0.8 eV"}}, "failed": {"a barrier's change between two metals on one substrate": "an error of 0.44 eV, against a bar of 0.40 and 0.38 for predicting no change", "work of separation": "an error in a change of 1.04 J/m², against a bar of 0.45 and 0.54 for predicting no change"}}, "known_limit": "Against measurements of liquid metals on crystals with a gap, this method's works of separation did worse than predicting no change. They are those of ideal, clean faces, and can be many times the measured ones, above all on diamond, SiC and nitrides.", "warnings": ["Nothing tests how far the two crystals would react in time, or whether this interface could be grown. Other faces, endings or oxygen contents can give very different values."], "caution": "Some of these results are doubtful; see the notes after them.", "substrate": {"formula": "CaCd2P2", "space_group": "P-3m1", "lattice_lengths_A": [4.277, 4.277, 7.011], "face": "(10-11)", "cells_in_the_ending": 1, "outer_planes_before_relaxing": "Cd, P at 0.7 Å, Ca at 1.0 Å, P at 1.3 Å", "on_the_relaxed_bare_face": "each element's outermost atom lies at a depth of 0.0 Å for Cd, 0.2 Å for P and 0.6 Å for Ca", "hse06_gap_eV": 1.62, "r2scan_rvv10_gap_without_spin_orbit_coupling_eV": 1.33, "spin_orbit_coupling_included": true, "bare_ionisation_energy_eV": 4.32, "bare_electron_affinity_eV": 2.71}, "film": {"formula": "Fe2B", "space_group": "I4/mcm", "lattice_lengths_A": [5.081, 5.081, 4.226], "face": "(101)", "cells_in_the_ending": 1, "outer_planes_before_relaxing": "FeB, Fe at 0.5 Å, FeB at 1.8 Å, Fe at 2.2 Å", "on_the_relaxed_bare_face": "each element's outermost atom lies at a depth of 0.0 Å for Fe and 0.3 Å for B", "note": "The lattice lengths are the unstrained crystal's, and the bare levels the strained film's.", "bare_work_function_eV": 4.21}, "fit": "2 cells of Fe₂B(101) on 1 of CaCd₂P₂(10-11), with [1-1-1] along [1-210], in 33.9 Å² and 77 atoms; the film is strained by +2.7% and −1.6% in the plane and −0.6% along its normal", "values": {"electron_barrier_eV": 0.86, "hole_barrier_eV": 0.76, "work_of_separation_J_per_m2": 1.87, "shortest_distance_across_A": 2.04, "interface_dipole_eV": 0.64}, "standard_errors": {}, "definitions": {"electron_barrier_eV": "The substrate's conduction edge less the Fermi level.", "hole_barrier_eV": "The Fermi level less the substrate's valence edge.", "work_of_separation_J_per_m2": "The energy to part the interface into two relaxed slabs, with the film still strained.", "shortest_distance_across_A": "The shortest distance between an atom of the substrate and one of the film.", "interface_dipole_eV": "How far joining raises the film's levels against the substrate's, from where a common vacuum level puts them."}, "search": ["the learned potential PET-MAD, with D3's dispersion, relaxed 32 placings, and has a work of separation of 3.16 J/m² for this one", "CaCd₂P₂ ends, before relaxing and in one cell of its face, in Cd, P at 0.7 Å, Ca at 1.0 Å, P at 1.3 Å", "Fe₂B ends, before relaxing and in one cell of its face, in FeB, Fe at 0.5 Å, FeB at 1.8 Å, Fe at 2.2 Å", "the potential has no spin, and was given Cr in place of Fe", "in the search, ferromagnetic Fe₂B kept its bulk's structure throughout"], "other_endings": [], "bonding": "shortest distance across 2.04 Å (B–P, the film's atom first); contacts within 1.17 times their covalent radii and 0.7 Å of both atoms' shortest: B–P 5.9 per nm² at 2.04–2.10 Å, Fe–P 29.5 per nm² at 2.24–2.56 Å, Fe–Cd 5.9 per nm² at 2.80–3.18 Å, Fe–Ca 2.9 per nm² at 3.03 Å", "structure": {"cell_A": [[4.277, 0.0, 0.0], [-2.139, 7.929, 0.0], [0.0, 0.0, 46.08]], "symbols": "Cd P Ca P Cd Cd P Ca P Cd Cd P Ca P Cd Cd P Ca P Cd Cd P Ca P Cd Cd P Ca P Cd Cd P Ca P Cd Fe B Fe Fe B Fe Fe B Fe Fe B Fe Fe B Fe Fe B Fe Fe B Fe Fe B Fe Fe B Fe Fe B Fe Fe B Fe Fe B Fe Fe B Fe Fe B Fe", "substrate_atoms": 35, "positions_from_the_learned_potential_A": [[0.0, 2.09, 6.65], [2.14, 3.47, 6.84], [-0.0, 5.5, 7.28], [2.14, 7.53, 7.43], [2.14, 0.78, 8.32], [2.14, 3.78, 9.44], [0.0, 5.12, 10.19], [2.14, 7.19, 10.49], [2.14, 1.35, 10.83], [0.0, 2.68, 11.48], [-0.0, 5.54, 12.76], [2.14, 6.87, 13.45], [2.14, 1.01, 13.76], [-0.0, 3.07, 14.07], [2.14, 4.41, 14.76], [2.14, 7.27, 16.04], [2.14, 0.68, 16.73], [-0.0, 2.74, 17.03], [2.14, 4.8, 17.34], [0.0, 6.14, 18.03], [2.14, 1.07, 19.31], [0.0, 2.41, 20.0], [2.14, 4.47, 20.31], [-0.0, 6.53, 20.62], [2.14, 7.87, 21.31], [-0.0, 2.8, 22.59], [2.17, 4.15, 23.21], [-0.0, 6.21, 23.47], [4.15, 0.37, 23.95], [1.98, 1.75, 24.79], [2.49, 4.57, 25.76], [-1.26, 5.21, 28.38], [2.03, 7.65, 26.83], [1.99, 1.19, 28.4], [0.47, 3.14, 27.0], [2.06, 5.59, 39.43], [2.05, 3.47, 39.16], [-0.09, 3.99, 38.89], [-0.11, 6.1, 37.81], [0.96, 2.66, 37.54], [2.02, 4.51, 37.28], [-0.13, 3.97, 36.2], [0.94, 5.81, 35.93], [2.0, 2.37, 35.66], [1.99, 4.48, 34.58], [-0.16, 5.0, 34.31], [-0.16, 2.89, 34.04], [1.96, 2.34, 32.97], [3.03, 4.19, 32.7], [0.88, 4.72, 32.43], [-0.2, 2.86, 31.35], [1.93, 3.38, 31.08], [-1.28, 5.23, 30.81], [0.85, 4.69, 29.74], [0.84, 2.57, 29.47], [2.98, 3.09, 29.2], [0.99, 1.62, 39.43], [-1.16, 7.43, 39.16], [3.12, 0.03, 38.89], [3.1, 2.14, 37.81], [2.03, 6.62, 37.54], [0.95, 0.54, 37.28], [3.08, 0.0, 36.2], [-0.13, 1.85, 35.93], [-1.21, 6.34, 35.66], [0.92, 0.51, 34.58], [3.05, 1.04, 34.31], [0.91, 6.85, 34.04], [-1.24, 6.31, 32.97], [1.96, 0.23, 32.7], [-0.18, 0.75, 32.43], [0.87, 6.82, 31.35], [-1.27, 7.35, 31.08], [1.93, 1.26, 30.81], [4.06, 0.72, 29.74], [1.91, 6.54, 29.47], [-0.23, 7.06, 29.2]], "relaxed_positions_A": [[0.0, 2.09, 6.65], [2.14, 3.47, 6.84], [-0.0, 5.5, 7.28], [2.14, 7.53, 7.43], [2.14, 0.78, 8.32], [2.14, 3.78, 9.44], [0.0, 5.12, 10.19], [2.14, 7.19, 10.49], [2.14, 1.35, 10.83], [0.0, 2.68, 11.48], [0.0, 5.54, 12.76], [2.14, 6.87, 13.45], [2.14, 1.01, 13.76], [0.0, 3.07, 14.07], [2.14, 4.41, 14.76], [2.14, 7.27, 16.04], [2.14, 0.68, 16.73], [0.0, 2.74, 17.03], [2.14, 4.8, 17.34], [0.0, 6.14, 18.03], [2.14, 1.07, 19.31], [0.0, 2.41, 20.0], [2.14, 4.47, 20.31], [0.0, 6.53, 20.62], [2.14, 7.87, 21.31], [0.0, 2.8, 22.59], [2.16, 4.16, 23.18], [0.01, 6.21, 23.46], [4.22, 0.37, 23.95], [2.08, 1.78, 24.83], [2.47, 4.6, 25.75], [-1.31, 5.25, 28.4], [2.02, 7.61, 26.84], [1.97, 1.2, 28.41], [0.37, 3.06, 26.9], [2.05, 5.58, 39.44], [2.04, 3.46, 39.17], [-0.1, 3.99, 38.9], [-0.12, 6.09, 37.82], [0.95, 2.65, 37.56], [2.01, 4.5, 37.29], [-0.14, 3.96, 36.21], [0.92, 5.81, 35.94], [1.99, 2.37, 35.67], [1.97, 4.47, 34.59], [-0.17, 5.0, 34.33], [-0.16, 2.87, 34.06], [1.96, 2.37, 32.97], [3.08, 4.22, 32.77], [0.91, 4.7, 32.43], [-0.26, 2.88, 31.36], [1.85, 3.35, 31.02], [-1.29, 5.19, 30.86], [0.85, 4.71, 29.58], [0.9, 2.6, 29.55], [3.02, 3.09, 29.19], [0.98, 1.61, 39.44], [-1.17, 7.43, 39.17], [3.11, 0.02, 38.9], [3.09, 2.13, 37.82], [2.02, 6.62, 37.56], [0.94, 0.54, 37.29], [3.07, -0.01, 36.21], [-0.14, 1.84, 35.94], [-1.22, 6.33, 35.67], [0.91, 0.51, 34.59], [3.04, 1.03, 34.33], [0.9, 6.83, 34.06], [-1.25, 6.34, 32.98], [2.01, 0.26, 32.77], [-0.16, 0.74, 32.43], [0.81, 6.82, 31.37], [-1.36, 7.31, 31.02], [1.92, 1.22, 30.86], [4.06, 0.77, 29.67], [1.94, 6.59, 29.54], [-0.19, 7.04, 29.24]], "largest_force_eV_per_A": 0.045}, "notes_on_the_results": {"warnings": ["The joined cell has rearranged, moving an atom of P in CaCd₂P₂ by 2.3 Å, and another search could end elsewhere.", "The crystals have begun to react or mix, and the values include that. These atoms have lost at least half of their shortest bonds to their own crystal, and are bonded to the other: 1 P of CaCd₂P₂ (from Ca to B) and 1 P of CaCd₂P₂ (from Cd to B)."]}, "run_times": ["structure search with the learned potential PET-MAD and D3 (77 atoms): 161 s on 16 vCPUs (Intel Xeon).", "r²SCAN+rVV10 potentials and edges of a bulk crystal in our DFT code (5 atoms): 6 s on 16 vCPUs (AMD EPYC).", "HSE06 band edges of a bulk crystal in our DFT code (5 atoms): 10 s on 16 vCPUs (AMD EPYC).", "r²SCAN+rVV10 relaxation of a slab in our DFT code, 3 runs (35 to 77 atoms): 53 to 413 s each on 16 vCPUs (AMD EPYC, Intel Xeon).", "r²SCAN+rVV10 single point of a slab in our DFT code, 3 runs (35 to 77 atoms): 68 to 301 s each on 16 vCPUs (AMD EPYC, Intel Xeon)."]}